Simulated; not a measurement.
{"material": "ZrCo3B2", "structure_type": "space group P6/mmm", "space_group": "P6/mmm (191)", "method": "Plane-wave PAW DFT, on a perfect, fully ordered crystal. r²SCAN, PBEsol and RPBE each relaxed it at 0 K within its space group, and searched its primitive cell for a lower electronic or magnetic state. Each keeps its own lattice. The main method is r²SCAN, whose lattice and moments any further method takes, with no such search. Spin–orbit coupling is left out unless it's named. The values are thermal means at 295 K over the interpolated bands' Fermi surface, of both spins. ρλ is the resistivity times the mean free path if every state has the same path, and at equal specularity and reflection a lower one usually means that walls and grain boundaries cost less. Its mean is that of the mean conductivity. The ballistic conductance is per area of the named plane. Sheets are counted in the double-zone scheme where the space group sticks bands together. A separate HSE06 run did search for a lower state, and the doubts give its result. These values have no lab check of their own.", "conventional_cell_by_method": {"r²SCAN": {"a_A": 4.8281, "c_A": 3.0142}, "PBEsol": {"a_A": 4.807, "c_A": 3.0062}, "RPBE": {"a_A": 4.8914, "c_A": 3.0538}}, "primitive_cell_in_r²SCAN": {"vectors_A": [[4.8281, 0.0, 0.0], [-2.4141, 4.1813, 0.0], [0.0, 0.0, 3.0142]], "fractional_sites": [["Zr", 0.0, 0.0, 0.0], ["Co", 0.5, 0.0, 0.5], ["Co", 0.0, 0.5, 0.5], ["Co", 0.5, 0.5, 0.5], ["B", 0.3333, 0.6667, 0.0], ["B", 0.6667, 0.3333, 0.0]]}, "doubts": ["Some of these results are doubtful; see the notes after them."], "by_method": {"r²SCAN": {"rho_lambda_1e-16_ohm_m2": {"along a": 22.8, "along c": 5.04, "mean": 10.5}, "ballistic_conductance_1e15_S_m2": {"(0001)": 1.12, "(10-10)": 0.411, "(11-20)": 0.406, "(10-11)": 0.96, "mean over all planes": 0.716}, "area_of_both_spins_per_A2": 29.2, "mean_speed_1e5_m_s": 4.59, "states_per_eV_and_atom": 0.53}, "PBEsol": {"rho_lambda_1e-16_ohm_m2": {"along a": 23.1, "along c": 4.52, "mean": 9.75}, "ballistic_conductance_1e15_S_m2": {"(0001)": 1.23, "(10-10)": 0.423, "(11-20)": 0.416, "(10-11)": 1.05, "mean over all planes": 0.769}, "area_of_both_spins_per_A2": 31.3, "mean_speed_1e5_m_s": 4.37, "states_per_eV_and_atom": 0.562}, "RPBE": {"rho_lambda_1e-16_ohm_m2": {"along a": 23.1, "along c": 4.8, "mean": 10.2}, "ballistic_conductance_1e15_S_m2": {"(0001)": 1.16, "(10-10)": 0.415, "(11-20)": 0.409, "(10-11)": 0.998, "mean over all planes": 0.738}, "area_of_both_spins_per_A2": 30.1, "mean_speed_1e5_m_s": 4.13, "states_per_eV_and_atom": 0.613}, "r²SCAN with spin–orbit coupling": {"rho_lambda_1e-16_ohm_m2": {"along a": 22.9, "along c": 5.04, "mean": 10.5}, "ballistic_conductance_1e15_S_m2": {"(0001)": 1.11, "(10-10)": 0.411, "(11-20)": 0.406, "(10-11)": 0.958, "mean over all planes": 0.714}, "area_of_both_spins_per_A2": 29.1, "mean_speed_1e5_m_s": 4.56, "states_per_eV_and_atom": 0.532}, "LAK": {"rho_lambda_1e-16_ohm_m2": {"along a": 23.8, "along c": 5.51, "mean": 11.3}, "ballistic_conductance_1e15_S_m2": {"(0001)": 1.02, "(10-10)": 0.381, "(11-20)": 0.379, "(10-11)": 0.884, "mean over all planes": 0.663}, "area_of_both_spins_per_A2": 27.0, "mean_speed_1e5_m_s": 4.77, "states_per_eV_and_atom": 0.466}, "TASK": {"rho_lambda_1e-16_ohm_m2": {"along a": 23.3, "along c": 5.6, "mean": 11.3}, "ballistic_conductance_1e15_S_m2": {"(0001)": 1.01, "(10-10)": 0.397, "(11-20)": 0.393, "(10-11)": 0.876, "mean over all planes": 0.661}, "area_of_both_spins_per_A2": 26.9, "mean_speed_1e5_m_s": 5.03, "states_per_eV_and_atom": 0.451}, "HSE06": {"rho_lambda_1e-16_ohm_m2": {"along a": 28.5, "along c": 6.16, "mean": 12.9}, "ballistic_conductance_1e15_S_m2": {"(0001)": 0.907, "(10-10)": 0.32, "(11-20)": 0.318, "(10-11)": 0.782, "mean over all planes": 0.581}, "area_of_both_spins_per_A2": 23.7, "mean_speed_1e5_m_s": 6.74, "states_per_eV_and_atom": 0.24}}, "mean_rho_lambda": {"range_across_methods_as_percent_of_their_mean": 29.0, "over_copper's_in_the_same_functional": {"r²SCAN": 1.59, "PBEsol": 1.5, "RPBE": 1.47, "r²SCAN with spin–orbit coupling": 1.6, "LAK": 1.71, "TASK": 1.73, "HSE06": 1.96}}, "sheets_in_r²SCAN_at_0_K_with_at_least_1_percent_of_the_area": [{"copies": 2, "form": "open", "percent_of_the_area": 35.0, "mean_speed_1e5_m_s": 5.12}, {"copies": 1, "form": "open", "percent_of_the_area": 16.0, "mean_speed_1e5_m_s": 1.48}, {"copies": 2, "form": "open", "percent_of_the_area": 31.0, "mean_speed_1e5_m_s": 4.77}, {"copies": 1, "form": "closed, around electrons", "percent_of_the_area": 10.0, "mean_speed_1e5_m_s": 5.61}, {"copies": 6, "form": "closed, around holes", "percent_of_the_area": 7.4, "mean_speed_1e5_m_s": 5.0}], "percent_of_the_projected_states_within_0.1_eV_of_the_Fermi_level_in_r²SCAN": {"Zr s": 1, "Zr d": 25, "Co s": 2, "Co p": 2, "Co d": 59, "B s": 1, "B p": 10}, "notes_on_the_results": {"doubts": ["In r²SCAN and r²SCAN with spin–orbit coupling the program warned that its phonons hadn't converged with their meshes.", "Its lattice has imaginary harmonic phonons at 295 K in r²SCAN, PBEsol, RPBE and r²SCAN with spin–orbit coupling, of up to 14i meV. Whether the real crystal keeps this structure wasn't calculated.", "In HSE06 the program warned of a possible lower state, with a gap or unpaired spins, though true metals can get that warning too. A search of the primitive cell found one 110 meV an atom lower, with opposed moments of up to 1.30 µB and a lower symmetry than the crystal's. All other HSE06 values here are of the higher state. In HSE06 the lower one's mean ρλ is 13.6e-16 Ω m², or 1.06 times the higher one's. Hybrids tend to overstate metals' magnetism, and no finer mesh was tried, so the real crystal may have no such state."]}, "run_times": ["r²SCAN relaxation of the crystal, with a search for lower electronic states, in the DFT code (6 atoms): 192 s on 32 vCPUs (Intel Xeon).", "PBEsol relaxation of the crystal, with a search for lower electronic states, in the DFT code (6 atoms): 51 s on 32 vCPUs (AMD EPYC 9755).", "RPBE relaxation of the crystal, with a search for lower electronic states, in the DFT code (6 atoms): 64 s on 32 vCPUs (AMD EPYC 9755).", "r²SCAN Fermi surface, in the DFT code (6 atoms): 25 s on 16 vCPUs (Intel Xeon).", "PBEsol Fermi surface, in the DFT code (6 atoms): 9 s on 16 vCPUs (AMD EPYC).", "RPBE Fermi surface, in the DFT code (6 atoms): 8 s on 16 vCPUs (AMD EPYC).", "r²SCAN with spin–orbit coupling Fermi surface, in the DFT code (6 atoms): 25 s on 16 vCPUs (AMD EPYC).", "LAK Fermi surface, in the DFT code (6 atoms): 17 s on 16 vCPUs (Intel Xeon Platinum 8488C).", "TASK Fermi surface, in the DFT code (6 atoms): 13 s on 16 vCPUs (Intel Xeon).", "HSE06 Fermi surface, in the DFT code (6 atoms): 44 s on 16 vCPUs (Intel Xeon).", "HSE06 Fermi surface after a search for lower electronic states, in the DFT code (6 atoms): 289 s on 16 vCPUs (Intel Xeon 6975P-C)."]}